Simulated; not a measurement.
{"formula": "Zr5SnSb2", "space_group": "I4/mcm", "property": "orbital make-up of the electronic states", "method": {"name": "r²SCAN, with Löwdin's projections of the states", "program": "our DFT code", "known_error": "In our tests on 61 crystals, our DFT code and VASP agreed within 0.05 eV on a centre and 1 point on a share nine times in ten, but another choice of orbitals often changes a share by 10 to 60% of itself, and typically moves a centre by 0.1 eV, or by 0.3 for an early metal's d and 0.7 for a metal's p."}, "notes": ["Our DFT code projects the states on free atoms' orbitals, made orthogonal by Löwdin's method, and our own script averages over energy, so counts and shares are approximate.", "A shell's centre is the mean energy of the middle 80% of its filled states, over all its element's atoms, and its marks are the means around their 10% and 90% points. Its count includes its share of the bonds, so a formally empty shell has one too.", "Energies are from the Fermi level, and states are counted down to −17 eV. A shell may have gaps between its marks, so its centre is a mean and needn't be a level. Weight in a distant band can pull a mark far out, and the centre too.", "Densities of states are of both spins, and are converged to about 5%, except beside narrow peaks and in dips. Those at the Fermi level are averaged over about 0.1 eV, so beside a steep edge they take in its tail.", "The rest of the states lies in shells that aren't named, such as most elements' outer s, or in no orbital, as between the atoms. Most metals' empty p shells aren't projected on, so their neighbours' counts and shares take in part of that weight.", "These states are calculated without spin–orbit coupling, which would split Sb 5p and Sn 5p."], "values": {"filled_shells": {"Zr 4d": {"electrons_per_atom": 3.2, "centre_eV": -1.82, "lower_mark_eV": -5.3, "upper_mark_eV": -0.4}, "Sn 5s": {"electrons_per_atom": 1.3, "centre_eV": -8.44, "lower_mark_eV": -10.1, "upper_mark_eV": -4.4}, "Sn 5p": {"electrons_per_atom": 2.9, "centre_eV": -3.37, "lower_mark_eV": null, "upper_mark_eV": -1.8}, "Sb 5s": {"electrons_per_atom": 1.5, "centre_eV": -10.29, "lower_mark_eV": -10.9, "upper_mark_eV": -8.8}, "Sb 5p": {"electrons_per_atom": 3.6, "centre_eV": -3.7, "lower_mark_eV": -5.1, "upper_mark_eV": -2.4}}, "states_at_the_fermi_level_per_eV_per_atom": 0.78, "mean_states_per_eV_per_atom_in_ranges_from_the_fermi_level": {"−1.5 to 0 eV": 0.86, "−0.3 to 0 eV": 0.65, "0 to 0.3 eV": 0.85, "0 to 1.5 eV": 0.63}, "shares_at_the_fermi_level_percent": {"Zr 4d": 88, "Sb 5p": 3, "Sn 5p": 2, "the rest": 7}, "states_at_the_fermi_level_per_eV_per_atom_of_its_element": {"Zr 4d": 1.1, "Sn 5s": 0.008, "Sn 5p": 0.12, "Sb 5s": 0.013, "Sb 5p": 0.078}}, "structure": {"cell": {"a": 11.213, "c": 5.675}, "sites": [["Zr", "4b", 0, 0.5, 0.25], ["Zr", "16k", 0.0771, 0.2216, 0], ["Sn", "4a", 0, 0, 0.25], ["Sb", "8h", 0.1634, 0.6634, 0]], "relaxed_in": "r²SCAN", "starting_structure": "a guess, made by putting other elements into another crystal's structure, and relaxing or resizing it with learned potentials"}, "ground_state": {"method": "r²SCAN", "program": "our DFT code", "energy_above_hull_meV_per_atom": 17, "magnetic_order": "none"}, "notes_on_the_results": {"notes": ["Part of Sn 5p lies far down, among the s bands, which pull its lower mark down to −6.8 eV, so that isn't given as a value.", "Within 1.5 eV of the Fermi level the density of states, per eV and atom and averaged over about 0.1 eV, is highest (1.63) at −0.95 eV. It stays above half of that from −1.13 to −0.58 eV. Within 1.5 eV of the Fermi level it is lowest (0.47) at +0.55 eV."]}, "run_times": {"this_property": ["Our DFT code, r²SCAN single point with density of states (16 atoms, 7×7×7 k-mesh, 13×13×13 k-mesh for the density of states): 64 s on 16 vCPUs (AMD EPYC)."]}}